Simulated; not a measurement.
{"material": "amorphous Si₅₂Al₁₉Sc₁₉Ti₁₀ oxide", "family": "silicate, aluminate and oxynitride glasses", "design": {"Al": 19, "Mg": 0, "Sr": 0, "La": 0, "Y": 0, "Sc": 19, "Ta": 0, "Ti": 10, "nitrogen": 0}, "nominal_atomic_percent": {"Si": 18.5, "Al": 6.76, "Sc": 6.76, "Ti": 3.56, "O": 64.41}, "method": "One small cell of this glass, which a learned potential quenched from the melt. r²SCAN in the DFT code relaxed the atoms without spin, in a cell whose volume the potential had set, and HSE06 was run on the result. A gap lies between a cell's highest filled and lowest empty levels at Γ, so tail and defect states count. The formation energy is from the elements' crystals and O₂ and N₂ molecules, with no correction. The quench is many orders of magnitude faster than any real melt's, and the glass has no hydrogen or pores, so a deposited film may be denser or lighter. This composition may crystallise or unmix when it is really melted.", "check_against_measurements": "None of these values has been checked against measurements.", "atoms_in_the_cell": {"Al": 5, "O": 51, "Sc": 5, "Si": 15, "Ti": 3}, "shows_crystalline_order": false, "formation_energy_ev_per_atom": -3.094, "r2scan_gap_ev": 3.582, "hse06_gap_ev": 4.913, "relaxation": {"converged": true, "steps": 7, "energy_change_ev": -0.131, "largest_force_left_ev_per_angstrom": 0.029}, "structure_from_the_learned_potential": {"cubic_cell_side_angstrom": 10.311, "positions_angstrom": {"Al": [[4.739, 10.16, 8.682], [8.716, 5.785, 8.603], [6.502, 5.067, 3.499], [7.16, 8.398, 6.87], [0.615, 3.891, 7.389]], "O": [[4.893, 0.78, 6.998], [7.014, 6.371, 2.562], [5.433, 5.109, 7.773], [3.914, 1.0, 9.718], [4.017, 3.123, 6.342], [6.096, 2.281, 1.931], [0.157, 10.216, 5.704], [1.669, 4.316, 8.671], [2.375, 7.257, 9.18], [3.245, 10.276, 1.82], [8.817, 8.375, 6.416], [8.051, 8.661, 3.267], [5.234, 3.885, 10.218], [0.273, 2.586, 2.692], [1.608, 1.995, 4.921], [3.719, 7.69, 2.312], [7.329, 3.528, 3.775], [9.493, 1.867, 0.204], [5.519, 7.497, 6.532], [3.595, 2.627, 1.514], [6.469, 9.429, 8.224], [2.895, 3.898, 3.952], [1.186, 8.106, 6.888], [7.558, 0.836, 3.601], [9.488, 5.054, 4.441], [9.594, 2.575, 5.279], [1.563, 4.368, 5.993], [7.58, 7.149, 8.237], [7.786, 8.104, 0.694], [0.505, 4.161, 0.741], [0.512, 2.032, 7.402], [9.569, 6.822, 2.315], [3.908, 5.632, 5.622], [9.336, 4.677, 7.324], [1.11, 9.591, 9.057], [3.434, 9.182, 7.763], [1.277, 5.554, 3.361], [0.215, 7.667, 4.583], [1.568, 1.611, 0.49], [3.427, 9.31, 4.365], [4.964, 8.914, 10.067], [2.791, 5.656, 0.88], [5.556, 6.457, 9.983], [10.093, 6.33, 9.488], [6.552, 9.397, 5.377], [6.73, 2.773, 6.552], [7.555, 4.781, 9.415], [6.481, 5.393, 5.271], [5.582, 9.515, 2.906], [5.365, 1.844, 4.533], [5.061, 4.611, 2.523]], "Sc": [[8.159, 3.924, 5.751], [3.172, 5.635, 2.802], [3.8, 7.332, 0.274], [0.328, 1.01, 9.201], [4.495, 9.32, 5.956]], "Si": [[0.302, 2.621, 1.087], [5.357, 5.898, 6.361], [1.983, 8.52, 8.232], [3.127, 4.173, 5.532], [0.387, 1.481, 5.808], [6.935, 9.658, 3.817], [10.219, 6.331, 3.726], [6.591, 2.108, 3.469], [3.968, 9.228, 2.858], [5.013, 3.371, 1.416], [3.163, 1.236, 0.794], [5.987, 5.001, 9.318], [8.095, 7.473, 2.167], [5.314, 2.137, 6.176], [10.295, 8.588, 5.898]], "Ti": [[6.618, 8.078, 9.626], [0.835, 3.585, 4.119], [1.285, 5.452, 9.982]]}}, "structure_relaxed_by_dft": {"cubic_cell_side_angstrom": 10.311, "positions_angstrom": {"Al": [[4.736, 10.145, 8.682], [8.716, 5.788, 8.611], [6.503, 5.052, 3.501], [7.155, 8.397, 6.864], [0.601, 3.917, 7.395]], "O": [[4.872, 0.774, 6.982], [6.99, 6.38, 2.579], [5.469, 5.098, 7.774], [3.891, 0.983, 9.709], [4.03, 3.127, 6.347], [6.09, 2.271, 1.917], [0.185, 10.209, 5.769], [1.665, 4.344, 8.67], [2.361, 7.261, 9.215], [3.261, 10.286, 1.824], [8.817, 8.372, 6.401], [8.049, 8.65, 3.301], [5.245, 3.885, 10.217], [0.265, 2.651, 2.676], [1.631, 1.982, 4.9], [3.725, 7.703, 2.325], [7.318, 3.506, 3.777], [9.511, 1.929, 0.15], [5.524, 7.476, 6.522], [3.597, 2.633, 1.495], [6.425, 9.405, 8.202], [2.876, 3.911, 3.957], [1.175, 8.051, 6.907], [7.561, 0.832, 3.594], [9.484, 5.065, 4.458], [9.638, 2.591, 5.288], [1.563, 4.358, 6.003], [7.572, 7.158, 8.241], [7.779, 8.105, 0.707], [0.513, 4.204, 0.72], [0.541, 2.045, 7.406], [9.542, 6.815, 2.322], [3.901, 5.618, 5.631], [9.305, 4.657, 7.332], [1.091, 9.587, 9.031], [3.429, 9.155, 7.776], [1.248, 5.533, 3.329], [0.226, 7.668, 4.577], [1.566, 1.625, 0.503], [3.461, 9.317, 4.378], [4.988, 8.915, 10.078], [2.841, 5.661, 0.895], [5.556, 6.465, 9.965], [10.116, 6.339, 9.449], [6.521, 9.401, 5.367], [6.734, 2.742, 6.538], [7.566, 4.797, 9.456], [6.479, 5.377, 5.277], [5.595, 9.524, 2.877], [5.356, 1.824, 4.519], [5.05, 4.607, 2.531]], "Sc": [[8.147, 3.904, 5.756], [3.155, 5.664, 2.798], [3.81, 7.334, 0.283], [0.386, 1.03, 9.19], [4.492, 9.286, 5.981]], "Si": [[0.301, 2.667, 1.066], [5.351, 5.879, 6.361], [1.973, 8.503, 8.24], [3.116, 4.159, 5.537], [0.423, 1.482, 5.814], [6.924, 9.663, 3.813], [10.21, 6.33, 3.722], [6.578, 2.094, 3.455], [3.984, 9.242, 2.86], [5.014, 3.379, 1.418], [3.162, 1.239, 0.794], [6.004, 5.0, 9.323], [8.074, 7.48, 2.181], [5.307, 2.118, 6.156], [10.304, 8.572, 5.906]], "Ti": [[6.61, 8.065, 9.633], [0.803, 3.589, 4.124], [1.29, 5.484, 9.963]]}}, "run_times": ["a learned potential's quench at 7 K/ps in LAMMPS, 4 melts to a run, 4 runs (399 to 402 atoms): 4,331 to 5,026 s each on 4 vCPUs (AMD EPYC).", "a learned potential's quench of 6 small cells in LAMMPS (79 atoms): 285 s on 4 vCPUs (AMD EPYC).", "r²SCAN relaxation, 6 runs (79 to 81 atoms): 39 to 58 s each on 16 vCPUs (AMD EPYC, Intel Xeon).", "r²SCAN single point, 6 runs (79 to 81 atoms): 6 to 10 s each on 16 vCPUs (AMD EPYC, Intel Xeon).", "HSE06 single point, 6 runs (79 to 81 atoms): 11 to 44 s each on 16 vCPUs (AMD EPYC)."]}